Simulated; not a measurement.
{"title": "Diffusion of S through NbAl₃, as an interstitial", "series": ["Light impurities in NbAl₃, between the sites", "S in intermetallic compounds, between the sites"], "method": "Plane-wave PAW DFT in VASP 6.6.1, in a neutral periodic cell of the ideal crystal, of fixed size, with no spin–orbit coupling. The supercells have no spin, though PBEsol tested the guest's main structures for a moment. The learned potentials PET-OMat-S 1.0 and PET-MAD-S 1.6 proposed structures and shaped the optimiser's steps, and give none of the values. r²SCAN relaxed them with quicker settings: a coarse 2×2×2 k-mesh, a smearing of 0.2 eV, a cutoff of 400 eV, and softer PAW datasets, some with fewer semicore shells. Those also gave the guest's force constants, by central differences with the host held still. Its final energies are single points at 500 eV, with the recommended or harder datasets, on a 5×5×4 mesh in the coarse mesh's density (Harris's energy), extrapolated from a smearing of 0.1 eV to none. For those each structure was given any symmetry that it had within 0.1 Å, and stretched to those datasets' lattice, which was relaxed at 800 eV. r²SCAN+rVV10, PBEsol and RPBE gave single points at those structures on the coarse mesh, stretched to each one's own lattice (for r²SCAN+rVV10 only to first order, by the pressure), and take r²SCAN's correction for the mesh and its force constants. Each relaxed its own gases and elements.", "search": "Between them the potentials found 17 forms and tried 126 paths. r²SCAN's runs on those that could matter numbered 18 for single points, 1 for relaxations and 7 for searches for saddles. Each new saddle that converged was followed down to its ends. Twenty random cases were searched again, harder and from another seed but with the same potentials. They gave no path that was over 0.02 eV (1%) lower. The guest may push out a host atom that stays near, but the crystal has no other defect. In a real film, grain boundaries are often much faster than the lattice.", "definitions": "A migration barrier is the highest saddle of the lowest path found on which the guest can travel without end in those directions, over its lowest form. Directions are on the conventional cell's three axes. The diffusivity is a lone interstitial's, from harmonic transition-state theory for each hop found, summed over the crystal's network of them. It counts only the guest's own vibrations, and leaves out the host's, tunnelling, recrossing, expansion, melting and changes of phase. The theory fails where a barrier is under a few kT, and an error of 0.1 eV is 0.75 decades at 400 °C. The activation energy and D₀ are those of the tangent to ln D against 1/kT. The permeability is the interstitials' steady flux times a film's thickness, with 1 bar of each named gas on one side and no guest on the other. It assumes a dilute solution, surfaces in equilibrium with the gases, and that no compound of the guest forms, so under a reactive gas it's only a coefficient, to be scaled down to the guest's real activity. A relaxation volume is the defect's swelling of the crystal at a fixed shape: the rise in the cell's pressure times its volume, over the bulk modulus for an even scaling of the perfect crystal. A free crystal's can differ much where the crystal is anisotropic or its atoms shift under pressure, and a small one even in sign. The strain energy is roughly what the even swelling would release, and hasn't been taken off.", "known_errors": "We found no sound measurement for this sort of guest and host, so these values are unchecked. In tests, a still finer mesh moved barriers by up to 0.04 eV (3%) in eight cases, harder datasets at 600 eV by up to 0.01 eV (1%) in six, and a self-consistent density by as much in five. The fine mesh's own correction can be 0.2 eV (about 10%), so the path that the coarse one chose may not be quite the lowest. The cell's size wasn't tested. Relaxation volumes come from the coarse mesh, and were up to 12% off for five interstitials, and probably about 20% for copper's vacancy, though one doubtful test gave 50%. A hop that seemed to lie well under the highest had only one single point, which can miss its top.", "host": {"name": "NbAl₃", "structure": "TiAl₃ type", "space_group": "I4/mmm (139)", "r²SCAN lattice constants, Å": [3.831, 3.831, 8.57], "r²SCAN bulk modulus, under a uniform stretch with no relaxation, GPa": 137, "supercell": "108 sites, about 12 Å or more from their images", "formation energy, eV per atom": {"r²SCAN": -0.48, "r²SCAN+rVV10": -0.48, "PBEsol": -0.42, "RPBE": -0.42}, "r²SCAN mean Bader charges, e": {"Nb": -0.7, "Al": 0.23}}, "traps": "In r²SCAN, the Al vacancy binds this guest by 4.45 eV. In r²SCAN, the Nb vacancy binds this guest by 4.19 eV. With vacancies in equilibrium, r²SCAN has at most about 10^-16 of the guests as interstitials at 400 °C. So a measured diffusivity would be that much lower, unless the guest moves faster with vacancies, which wasn't calculated. Such traps lower the effective diffusivity, but not the steady permeation by interstitials.", "values": {"migration barrier within the (0 0 1) plane, eV": {"static": {"r²SCAN": 1.04, "r²SCAN+rVV10": 1.03, "PBEsol": 1.1, "RPBE": 1.05}, "with zero-point energies": {"r²SCAN": 1.02, "r²SCAN+rVV10": 1.0, "PBEsol": 1.08, "RPBE": 1.02}}, "migration barrier in all three dimensions, eV": {"static": {"r²SCAN": 1.2, "r²SCAN+rVV10": 1.18, "PBEsol": 1.21, "RPBE": 1.17}, "with zero-point energies": {"r²SCAN": 1.16, "r²SCAN+rVV10": 1.15, "PBEsol": 1.18, "RPBE": 1.14}}, "agreement": "r²SCAN, r²SCAN+rVV10, PBEsol and RPBE put the lowest static barrier from 1.03 to 1.10 eV, a spread of 7% of r²SCAN's value.", "diffusivity in the fastest direction": {"direction, in r²SCAN at 400 °C": "All lie within 0.2 decades.", "log₁₀ D, with D in m²/s": {"100 °C": {"r²SCAN": -20.3, "r²SCAN+rVV10": -20.2, "PBEsol": -21.1, "RPBE": -20.4}, "400 °C": {"r²SCAN": -14.0, "r²SCAN+rVV10": -13.9, "PBEsol": -14.3, "RPBE": -13.9}, "800 °C": {"r²SCAN": -10.9, "r²SCAN+rVV10": -10.8, "PBEsol": -11.0, "RPBE": -10.8}}, "activation energy at 400 °C, eV": {"r²SCAN": 1.09, "r²SCAN+rVV10": 1.07, "PBEsol": 1.15, "RPBE": 1.1}, "log₁₀ D₀ at 400 °C, with D₀ in m²/s": {"r²SCAN": -5.8, "r²SCAN+rVV10": -5.8, "PBEsol": -5.7, "RPBE": -5.7}}, "diffusivity in the slowest direction": {"direction, in r²SCAN at 400 °C": "All lie within 0.2 decades.", "log₁₀ D, with D in m²/s": {"100 °C": {"r²SCAN": -21.3, "r²SCAN+rVV10": -21.2, "PBEsol": -21.7, "RPBE": -21.1}, "400 °C": {"r²SCAN": -14.1, "r²SCAN+rVV10": -14.1, "PBEsol": -14.4, "RPBE": -14.0}, "800 °C": {"r²SCAN": -10.9, "r²SCAN+rVV10": -10.8, "PBEsol": -11.1, "RPBE": -10.8}}, "activation energy at 400 °C, eV": {"r²SCAN": 1.19, "r²SCAN+rVV10": 1.18, "PBEsol": 1.22, "RPBE": 1.17}, "log₁₀ D₀ at 400 °C, with D₀ in m²/s": {"r²SCAN": -5.2, "r²SCAN+rVV10": -5.2, "PBEsol": -5.3, "RPBE": -5.2}}, "log₁₀ of the permeability in the fastest direction, in atoms m⁻¹ s⁻¹": {"under S₂": {"100 °C": {"r²SCAN": -41.3, "r²SCAN+rVV10": -39.1, "PBEsol": -33.8, "RPBE": -40.3}, "400 °C": {"r²SCAN": -15.1, "r²SCAN+rVV10": -13.9, "PBEsol": -10.9, "RPBE": -14.5}, "800 °C": {"r²SCAN": -2.7, "r²SCAN+rVV10": -2.0, "PBEsol": 0.0, "RPBE": -2.3}}, "under H₂S and H₂": {"100 °C": {"r²SCAN": -49.2, "r²SCAN+rVV10": -47.0, "PBEsol": -43.7, "RPBE": -47.6}, "400 °C": {"r²SCAN": -18.4, "r²SCAN+rVV10": -17.2, "PBEsol": -15.4, "RPBE": -17.5}, "800 °C": {"r²SCAN": -3.9, "r²SCAN+rVV10": -3.2, "PBEsol": -1.9, "RPBE": -3.3}}}}, "the lowest form, in r²SCAN": {"form": "The guest lies 1.39 Å from the nearest site, which is one of Al.", "guest's nearest atoms' distances, Å": {"Al": [2.06, 2.26, 2.26], "Nb": [2.32, 2.32]}, "guest's Bader charge, e": -2.1, "guest's Bader volume, Å³": 19.5, "quanta of the guest's vibrations, meV": [38, 59, 62], "relaxation volume, Å³": 25.9, "strain energy of the fixed cell, eV": 0.17, "atoms around the guest (x y z from it, Å)": "Al 0.00 0.00 -2.06; Al 0.00 -1.98 1.08; Al 0.00 1.98 1.08; Nb 2.16 0.00 0.85; Nb -2.16 0.00 0.85; Al 0.00 0.00 3.00; Al 1.97 -1.93 -1.42; Al 1.97 1.93 -1.42; Al -1.97 -1.93 -1.42; Al -1.97 1.93 -1.42"}, "the highest saddle for travel within the (0 0 1) plane, in r²SCAN": {"on a hop in which": "the guest moves 1.52 Å", "form": "The guest lies 1.36 Å from the nearest site, which is one of Al. Sites with no atom of their own within 0.7 Å: Al (1.4 Å from the guest), Al (1.4 Å from the guest). An atom of Al (2.1 Å from the guest) lies off the sites, or shares one. An atom of Al (2.1 Å from the guest) lies off the sites, or shares one.", "guest's nearest atoms' distances, Å": {"Al": [2.08, 2.08, 2.49, 2.69], "Nb": [2.49, 2.6]}, "guest's Bader charge, e": -1.99, "guest's Bader volume, Å³": 19.5, "quanta of the guest's vibrations across the path, meV": [39, 65], "relaxation volume, Å³": 23.4, "strain energy of the fixed cell, eV": 0.14, "atoms around the guest (x y z from it, Å)": "Al 1.57 1.35 0.21; Al -1.35 -1.57 0.21; Al 0.98 -0.98 -2.07; Nb -0.97 0.97 -2.08; Nb 0.96 -0.96 2.22; Al -0.96 0.96 2.32; Al -0.92 2.88 0.11; Al -2.88 0.92 0.11; Al 1.00 -2.95 0.10; Al 2.95 -1.00 0.10"}, "the highest saddle for travel in all three dimensions, in r²SCAN": {"on a hop in which": "the guest moves 1.59 Å and an atom of Al moves 1.21 Å", "form": "The guest lies 1.43 Å from the nearest site, which is one of Al. Site with no atom of its own within 0.7 Å: Al (1.5 Å from the guest). An atom of Al (2.2 Å from the guest) lies off the sites, or shares one.", "guest's nearest atoms' distances, Å": {"Al": [2.06, 2.18, 2.34, 2.6], "Nb": [2.42, 2.6]}, "guest's Bader charge, e": -2.02, "guest's Bader volume, Å³": 19.6, "quanta of the guest's vibrations across the path, meV": [33, 60], "relaxation volume, Å³": 23.4, "strain energy of the fixed cell, eV": 0.14, "atoms around the guest (x y z from it, Å)": "Al 0.46 -1.50 -1.33; Al 0.20 1.03 1.91; Al -1.88 0.99 -1.00; Nb -1.76 -1.06 1.27; Al 2.20 0.93 -1.02; Nb 2.06 -1.05 1.19; Al 0.21 2.78 -0.92; Nb 0.23 0.88 -3.13; Al 0.19 -3.02 1.22"}, "path": {"about": "These hops can be repeated without end, with any steps between forms that differ by under 0.35 Å, which are taken to have no barrier and aren't listed. Energies here are r²SCAN's with the quicker settings, which can be 0.1 eV or more off, over form A, which is the lowest. A form with no energy wasn't fully relaxed in DFT, and its shape may be a learned potential's. A is in none of these hops, so the barrier includes their forms' height over it, and reaching them from A may cost more.", "forms": {"A": {"energy, eV": 0.0, "form": "The guest lies 1.39 Å from the nearest site, which is one of Al.", "guest's nearest atoms' distances, Å": {"Al": [2.06, 2.26, 2.26], "Nb": [2.32, 2.32]}}, "B": {"energy, eV": null, "form": "The guest lies 1.55 Å from the nearest site, which is one of Al.", "guest's nearest atoms' distances, Å": {"Al": [2.18, 2.27, 2.28, 2.42, 2.45], "Nb": [2.33]}}, "C": {"energy, eV": null, "form": "The guest lies 1.54 Å from the nearest site, which is one of Al.", "guest's nearest atoms' distances, Å": {"Al": [2.16, 2.16, 2.34, 2.51, 2.52], "Nb": [2.48, 2.71]}}}, "hops": [{"from": "B", "to": "C", "top, eV": null, "note": "No saddle was shown to join these forms. The path is a learned potential's or a straight one, which DFT checked only by single points."}, {"from": "C", "to": "C", "in which": "the guest moves 1.52 Å", "top, eV": 1.0}, {"from": "C", "to": "B", "top, eV": null, "note": "No saddle was shown to join these forms. The path is a learned potential's or a straight one, which DFT checked only by single points."}]}, "run_times": ["a perfect crystal, relaxed in r²SCAN in VASP, 4 runs (1 to 4 atoms): 50 to 892 s each on 32 vCPUs (AMD EPYC).", "a perfect crystal, relaxed in PBEsol in VASP, 3 runs (1 to 4 atoms): 27 to 309 s each on 32 vCPUs (AMD EPYC).", "a perfect crystal, relaxed in RPBE in VASP, 3 runs (1 to 4 atoms): 27 to 471 s each on 32 vCPUs (AMD EPYC, Intel Xeon).", "a perfect crystal, relaxed in r²SCAN+rVV10 in VASP, 3 runs (1 to 4 atoms): 52 to 593 s each on 32 vCPUs (AMD EPYC).", "a reference gas, relaxed in r²SCAN in VASP, with its vibrations, 3 runs (2 to 3 atoms): 197 to 384 s each on 16 vCPUs (AMD EPYC).", "a reference gas, relaxed in PBEsol in VASP, with its vibrations, 3 runs (2 to 3 atoms): 159 to 232 s each on 16 vCPUs (AMD EPYC).", "a reference gas, relaxed in RPBE in VASP, with its vibrations, 3 runs (2 to 3 atoms): 90 to 222 s each on 16 vCPUs (AMD EPYC, Intel Xeon).", "a reference gas, relaxed in r²SCAN+rVV10 in VASP, with its vibrations, 3 runs (2 to 3 atoms): 550 to 1,131 s each on 16 vCPUs (AMD EPYC, Intel Xeon).", "single points in r²SCAN and r²SCAN+rVV10 in VASP, with Bader charges by critic2, and r²SCAN's levels on the fine mesh, 6 runs (108 to 109 atoms): 2,012 to 8,588 s each on 32 vCPUs (AMD EPYC, Intel Xeon).", "a PBEsol single point in VASP, on the coarse mesh, 6 runs (108 to 109 atoms): 289 to 976 s each on 16 vCPUs (AMD EPYC, Intel Xeon).", "a RPBE single point in VASP, on the coarse mesh, 6 runs (108 to 109 atoms): 448 to 1,146 s each on 16 vCPUs (AMD EPYC, Intel Xeon).", "a search for forms and paths with the learned potential PET-OMat-S 1.0, which only proposes structures (109 atoms): 676 s on 8 vCPUs (Intel Xeon).", "a search for forms and paths with the learned potential PET-MAD-S 1.6, which only proposes structures (109 atoms): 1,191 s on 8 vCPUs (AMD EPYC).", "the choice of the next runs, with any further paths from the learned potential PET-OMat-S 1.0, 8 runs: 2 to 344 s each on 4 vCPUs (AMD EPYC, Intel Xeon).", "a r²SCAN single point in VASP, to screen a proposed structure, 18 runs (109 atoms): 452 to 1,842 s each on 16 vCPUs (AMD EPYC, Intel Xeon).", "a r²SCAN relaxation in VASP, with the guest's force constants (109 atoms): 1,792 s on 32 vCPUs (AMD EPYC).", "a r²SCAN search for a saddle in VASP, with the guest's force constants and a descent to its ends, 6 runs (109 atoms): 4,359 to 7,873 s each on 32 vCPUs (AMD EPYC, Intel Xeon).", "a r²SCAN search for a saddle in VASP, from an elastic band, with the guest's force constants and a descent to its ends (109 atoms): 5,144 s on 32 vCPUs (AMD EPYC).", "PBEsol single points in VASP, with and without spin, 2 runs (109 atoms): 1,008 to 1,025 s each on 16 vCPUs (AMD EPYC, Intel Xeon)."]}